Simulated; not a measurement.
{"property": "nucleation of a metal on a surface: a small cluster, flat against heaped", "metal": "Bi", "atoms": 6, "substrate": "monolayer 1T-SnS₂", "series": ["Bi clusters on monolayer 1T-SnS₂, by the number of atoms", "Clusters of 6 atoms on monolayer 1T-SnS₂, by the metal", "Clusters of 6 Bi atoms, by the substrate"], "slab": "It's one free-standing layer. Its cell has 48 atoms.", "method": "Plane-wave PAW DFT, with a dipole correction, a 2×2 k-mesh and 0.03 eV of Gaussian smearing, from which the energies are extrapolated to none. r²SCAN+rVV10 (cutoff 450 eV) chose the structures. PBEsol (420 eV) and rev-vdW-DF2 (420 eV) relaxed those again wherever they give a value, with no wider search. Each of these has its own lattice constant. HSE06+D3(BJ) (420 eV) gives single points on r²SCAN+rVV10's structures. In the DFT code each final energy had a search for lower electronic states with collinear spins, which doesn't try every magnetic order. There is no spin–orbit, zero-point or thermal term, and no vibrations were calculated. The free atom is in each method's lowest state, which needn't be the real atom's.", "search": "The learned potentials PET-MAD-S v1.6.0 and PET-OMat-S v1.0.0 (with D3) and a third one relaxed 650 random, grown and altered starts, some of them as deep as the lone adatom, and any that split or came within 4.3 Å of its periodic image was dropped. r²SCAN+rVV10 at 450 eV on a 1×1 k-mesh shifted off Γ began to relax 23 of their low structures, and went on with 4, of which 1 had the full settings. A potential also chose some of the relaxations' steps, but every structure here ends on DFT's own forces (at most 0.06 eV/Å, or 0.08 in the other relaxed methods). The lone adatom was relaxed from a structure that another search had found.", "definitions": "A cluster is heaped if an atom sits on top of others, or stands over 1.2 Å above one and clearly further from the slab, so an upright one counts. Any other is called flat, and can be tilted, puckered or even three-dimensional. Either may be a saddle. One under which a bond of the slab has parted counts apart, as reacted. Reactions, alloying and defects weren't searched for. But for their difference, the energies are of the lower of flat and heaped, and a positive binding is a gain.", "known_errors": "This method missed our own marks against measurements. In r²SCAN+rVV10, dimers' binding on metals had a median error of 47% (0.09 eV; always guessing the measured median gives 34%), too strong in 6 of 14, with the right sign in 10 of 11 changes over 0.1 eV. Lone atoms' binding, nearly all on metals, had a median error of 26% (0.53 eV; always guessing the measured median gives 15%), too strong in 21 of 26, with the right sign in 48 of 62 changes over 0.1 eV. Whether the flat cluster of six is the lower gave the observed wetting in 50 of 59 pairs, and wrongly said 'wets' in 9 and 'does not wet' in 0, while guessing that metals alone are wetted gets 50. No nitride, silica or passivated face was among these. A search of twice the effort from another seed, on 25 random pairs of this sort, ended over 0.1 eV lower for 8 of 129 structures and as much higher for 1 (by at most 1.2 eV, or 11% of that one's binding against free atoms). It found 6 forms that the first hadn't, and missed 3. With a denser mesh (and a metal one layer thicker) or a wider sheet, the binding per atom of 12 clusters of four against free atoms moved by at most 0.09 eV (2%). Heaped less flat moved by at most 0.11 eV (10% of its mean size), but for one case whose new search missed the lowest heap, by 2.0 eV.", "doubts": ["Some of these results are doubtful; see the notes after them."], "energies_eV": {"binding per atom, against lone adatoms": {"r²SCAN+rVV10": 1.24, "PBEsol": 0.85, "HSE06+D3(BJ)": 1.24}, "binding of the last atom, against a lone adatom": {"r²SCAN+rVV10": 1.06, "PBEsol": 0.77}, "binding per atom, against free atoms": {"r²SCAN+rVV10": 2.09, "PBEsol": 2.52, "rev-vdW-DF2": 2.45, "HSE06+D3(BJ)": 2.34}, "binding against two clusters, of 4 and 2 atoms": {"r²SCAN+rVV10": 1.48, "PBEsol": 1.4, "rev-vdW-DF2": 1.28, "HSE06+D3(BJ)": 1.75}, "binding against two clusters, of 3 and 3 atoms": {"r²SCAN+rVV10": 1.44, "PBEsol": 1.42, "rev-vdW-DF2": 1.14}}, "agreement_on_the_sign": {"binding per atom, against lone adatoms": "all 3 methods agree"}, "forms_not_found": {"flat": "Of the flat structures that r²SCAN+rVV10 followed, 6 fell apart and 1 became heaped."}, "structures_in_r²SCAN+rVV10": {"surface_cell_ang": [[14.62, 0.0], [7.31, 12.66]], "heaped": {"shape": "three-dimensional", "raised_atoms": 1, "distances_between_neighbours_ang": [2.93, 2.94, 2.94, 3.0, 3.0, 3.09, 3.09, 3.23, 3.25], "each_atom's_nearest_in_the_slab_ang": ["S 2.98", "S 2.78", "S 3.71", "S 3.71", "S 5.37", "S 3.00"], "heights_over_the_clean_slab's_highest_atom_but_H_ang": [2.89, 2.25, 3.42, 3.43, 5.28, 2.91], "largest_move_of_a_slab_atom_but_H_ang": 0.22, "bader_charge_e": 1.05, "atoms'_Hirshfeld_moments_muB": [0.0, 0.0, 0.0, 0.0, 0.0, 0.0], "moment_of_the_cell_muB": 0.0, "highest_filled_and_lowest_empty_level_on_the_mesh_from_the_vacuum_eV": [-4.37, -4.13], "binding_within_the_cluster_lifted_off_and_frozen_eV": 10.63, "binding_of_that_frozen_cluster_to_the_slab_eV": 1.93, "distance_to_its_periodic_image_ang": 10.1, "atoms_from_its_middle_ang": ["Bi 2.43 0.29 -0.47", "Bi -2.21 1.27 -1.11", "Bi 0.35 2.31 0.06", "Bi -1.82 -1.46 0.06", "Bi 0.28 -0.16 1.92", "Bi 0.96 -2.25 -0.45"], "nearest_slab_atoms_ang": ["S -0.75 0.43 -3.32", "S 2.99 0.46 -3.39", "S 1.09 -2.83 -3.39", "S -2.55 3.60 -3.36", "S -4.39 0.40 -3.36"]}}, "states_in_HSE06+D3(BJ)": {"heaped": {"moment_of_the_cell_muB": 0.0, "highest_filled_and_lowest_empty_level_on_the_mesh_from_the_vacuum_eV": [-4.41, -3.92]}, "clean slab": {"band_edges_from_the_vacuum_on_a_3x3_mesh_through_Gamma_eV": [-7.41, -4.94]}}, "lone_adatom": {"binding_against_the_free_atom_eV": {"r²SCAN+rVV10": 0.85, "PBEsol": 1.67, "HSE06+D3(BJ)": 1.1}, "in_r²SCAN+rVV10": {"each_atom's_nearest_in_the_slab_ang": ["S 2.67, S 2.67, S 2.67, Sn 2.86"], "heights_over_the_clean_slab's_highest_atom_but_H_ang": [0.85], "largest_move_of_a_slab_atom_but_H_ang": 0.56, "bader_charge_e": 1.01, "atoms'_Hirshfeld_moments_muB": [0.0], "moment_of_the_cell_muB": 0.0, "work_function_eV": 4.75}}, "free_atom's_unpaired_electrons": {"r²SCAN+rVV10": 3.0, "PBEsol": 3.0, "rev-vdW-DF2": 3.0, "HSE06+D3(BJ)": 3.0}, "clean_slab_in_r²SCAN+rVV10": {"band_edges_from_the_vacuum_on_a_3x3_mesh_through_Gamma_eV": [-7.12, -5.16]}, "other_runs": "Those of the lone adatom, the clean slab and the other references are in this pair's record of two atoms, and each smaller cluster's in its own.", "notes_on_the_results": {"doubts": ["The program questioned the state or energy of the lone adatom in HSE06+D3(BJ) (excitonic_instability)."]}, "run_times": ["relaxations with a learned potential, and not DFT, 5 runs (54 atoms): 1 to 29 s each on one shared H100.", "search for a cluster's structures on the learned potential PET-MAD-S v1.6.0 (54 atoms): 506 s on 8 vCPUs (AMD EPYC).", "search for a cluster's structures on the learned potential PET-OMat-S v1.0.0 (54 atoms): 209 s on 8 vCPUs (Intel Xeon).", "r²SCAN+rVV10 points of a first look at a cluster, in the DFT code, 10 runs (54 atoms): 11 to 19 s each on one H100.", "r²SCAN+rVV10 points of a first look at a cluster (first steps chosen on PET-MAD-S v1.6.0, corrected to them), in the DFT code, 7 runs (54 atoms): 19 to 36 s each on one H100.", "r²SCAN+rVV10 points of a first look at a cluster (first steps chosen on PET-OMat-S v1.0.0, corrected to them), in the DFT code, 6 runs (54 atoms): 20 to 34 s each on one H100.", "r²SCAN+rVV10 points that relax a cluster, in the DFT code, 2 runs (54 atoms): 11 to 14 s each on one H100.", "r²SCAN+rVV10 points that relax a cluster (first steps chosen on PET-OMat-S v1.0.0, corrected to them), in the DFT code, 2 runs (54 atoms): 13 to 19 s each on one H100.", "r²SCAN+rVV10 points that relax a cluster, with the search for lower states, in the DFT code (54 atoms): 23 s on one H100.", "search for a cluster's structures at the lone adatom's depth, on the learned potential PET-MAD-S v1.6.0 (54 atoms): 85 s on 16 vCPUs (Intel Xeon).", "search for a cluster's structures at the lone adatom's depth, on the learned potential PET-OMat-S v1.0.0 (54 atoms): 97 s on 16 vCPUs (Intel Xeon).", "PBEsol points that relax a cluster, with the search for lower states, in the DFT code (54 atoms): 17 s on one H100.", "rev-vdW-DF2 points that relax a cluster, with the search for lower states, in the DFT code (54 atoms): 22 s on one H100.", "HSE06+D3(BJ) single point of a cluster on its slab, with the search for lower states, in the DFT code (54 atoms): 29 s on one H100.", "r²SCAN+rVV10 single points of a cluster lifted off its slab, with the search for lower states, in the DFT code (6 atoms): 11 s on one H100."]}